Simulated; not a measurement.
{"material": "amorphous Al₄₇Si₄₆La₇ oxide", "family": "silicate, aluminate and oxynitride glasses", "design": {"Al": 47, "Mg": 0, "Sr": 0, "La": 7, "Y": 0, "Sc": 0, "Ta": 0, "Ti": 0, "nitrogen": 0}, "nominal_atomic_percent": {"Al": 17.22, "Si": 16.85, "La": 2.56, "O": 63.37}, "method": "One small cell of this glass, which a learned potential quenched from the melt. r²SCAN in the DFT code relaxed the atoms without spin, in a cell whose volume the potential had set, and HSE06 was run on the result. A gap lies between a cell's highest filled and lowest empty levels at Γ, so tail and defect states count. The formation energy is from the elements' crystals and O₂ and N₂ molecules, with no correction. The quench is many orders of magnitude faster than any real melt's, and the glass has no hydrogen or pores, so a deposited film may be denser or lighter. This composition may crystallise or unmix when it is really melted.", "check_against_measurements": "None of these values has been checked against measurements.", "atoms_in_the_cell": {"Al": 14, "La": 2, "O": 50, "Si": 13}, "shows_crystalline_order": false, "formation_energy_ev_per_atom": -3.059, "r2scan_gap_ev": 3.758, "hse06_gap_ev": 5.719, "relaxation": {"converged": true, "steps": 7, "energy_change_ev": -0.075, "largest_force_left_ev_per_angstrom": 0.062}, "structure_from_the_learned_potential": {"cubic_cell_side_angstrom": 10.265, "positions_angstrom": {"Al": [[1.831, 9.979, 4.775], [1.554, 9.522, 9.345], [2.801, 7.127, 5.753], [9.762, 4.349, 3.931], [4.714, 8.854, 1.605], [7.093, 1.853, 5.723], [2.902, 4.812, 3.642], [0.075, 6.708, 0.618], [4.084, 8.827, 7.934], [2.934, 6.745, 10.17], [1.172, 2.544, 2.377], [8.621, 6.995, 5.187], [0.511, 5.642, 6.596], [7.181, 8.198, 2.356]], "La": [[2.009, 3.78, 8.934], [6.342, 8.855, 5.364]], "O": [[8.511, 9.093, 1.763], [5.476, 4.896, 7.201], [8.753, 5.916, 0.636], [5.7, 0.757, 6.159], [5.661, 8.858, 3.074], [0.282, 8.577, 0.12], [9.988, 1.665, 2.776], [1.508, 8.446, 5.802], [4.436, 0.148, 0.972], [6.248, 4.571, 1.073], [9.413, 0.732, 0.148], [2.887, 8.234, 9.144], [9.09, 8.583, 5.848], [6.151, 3.232, 5.296], [7.943, 0.825, 4.556], [9.873, 5.765, 5.033], [3.632, 0.222, 7.737], [2.668, 1.721, 2.229], [3.891, 4.54, 5.005], [1.26, 4.043, 3.406], [3.221, 0.659, 5.214], [3.803, 4.625, 2.195], [2.718, 6.632, 3.972], [5.7, 8.777, 8.509], [6.137, 7.978, 0.777], [7.263, 6.619, 6.274], [6.785, 6.484, 8.896], [8.116, 4.582, 7.771], [8.477, 4.592, 2.8], [7.69, 7.416, 3.799], [8.165, 2.091, 7.066], [9.352, 2.958, 4.89], [0.548, 9.609, 7.921], [2.201, 0.772, 10.022], [9.876, 2.723, 8.868], [0.266, 4.0, 7.07], [8.306, 3.183, 0.597], [0.721, 3.008, 0.728], [3.318, 7.642, 1.497], [0.85, 6.92, 2.182], [10.185, 7.023, 7.471], [2.142, 9.116, 3.285], [2.222, 5.818, 6.714], [4.013, 2.707, 6.879], [4.039, 2.807, 0.273], [0.364, 0.565, 5.017], [8.112, 8.809, 9.47], [4.184, 8.015, 6.347], [3.989, 5.341, 9.977], [1.388, 5.915, 9.977]], "Si": [[9.115, 9.431, 0.333], [4.629, 4.319, 0.862], [6.709, 7.992, 9.458], [2.152, 7.627, 2.748], [0.136, 8.511, 6.829], [9.095, 3.297, 7.534], [4.098, 1.095, 6.478], [9.469, 1.419, 4.307], [3.348, 1.316, 0.82], [9.591, 2.342, 0.15], [6.9, 5.63, 7.516], [7.925, 4.63, 1.289], [4.896, 3.878, 6.041]]}}, "structure_relaxed_by_dft": {"cubic_cell_side_angstrom": 10.265, "positions_angstrom": {"Al": [[1.857, 9.971, 4.773], [1.544, 9.549, 9.317], [2.807, 7.11, 5.759], [9.757, 4.335, 3.956], [4.69, 8.86, 1.594], [7.128, 1.853, 5.749], [2.916, 4.8, 3.652], [0.052, 6.706, 0.617], [4.076, 8.829, 7.917], [2.923, 6.74, 10.148], [1.183, 2.547, 2.399], [8.619, 6.995, 5.164], [0.497, 5.65, 6.622], [7.16, 8.21, 2.348]], "La": [[1.962, 3.746, 8.944], [6.327, 8.873, 5.343]], "O": [[8.51, 9.074, 1.747], [5.478, 4.913, 7.201], [8.743, 5.893, 0.645], [5.726, 0.748, 6.177], [5.638, 8.858, 3.059], [0.274, 8.583, 0.108], [9.962, 1.721, 2.777], [1.532, 8.445, 5.815], [4.408, 0.137, 0.93], [6.237, 4.589, 1.08], [9.422, 0.73, 0.152], [2.871, 8.237, 9.125], [9.107, 8.577, 5.832], [6.211, 3.247, 5.326], [7.969, 0.81, 4.582], [9.867, 5.754, 5.057], [3.619, 0.218, 7.726], [2.672, 1.717, 2.221], [3.936, 4.552, 4.999], [1.268, 4.033, 3.437], [3.26, 0.638, 5.195], [3.782, 4.621, 2.18], [2.706, 6.622, 3.968], [5.686, 8.775, 8.501], [6.125, 7.979, 0.765], [7.27, 6.626, 6.268], [6.797, 6.485, 8.887], [8.127, 4.59, 7.736], [8.467, 4.596, 2.824], [7.675, 7.439, 3.793], [8.196, 2.065, 7.108], [9.348, 2.952, 4.925], [0.539, 9.635, 7.899], [2.184, 0.807, 10.001], [9.869, 2.753, 8.915], [0.276, 3.996, 7.105], [8.285, 3.161, 0.644], [0.717, 3.009, 0.751], [3.301, 7.629, 1.478], [0.824, 6.929, 2.183], [10.21, 7.04, 7.492], [2.175, 9.11, 3.273], [2.212, 5.801, 6.71], [4.036, 2.701, 6.848], [4.026, 2.813, 0.256], [0.399, 0.578, 4.975], [8.102, 8.806, 9.46], [4.2, 7.998, 6.338], [3.978, 5.334, 9.962], [1.371, 5.918, 9.977]], "Si": [[9.107, 9.427, 0.32], [4.618, 4.321, 0.852], [6.697, 7.994, 9.448], [2.145, 7.618, 2.743], [0.141, 8.509, 6.823], [9.095, 3.291, 7.561], [4.123, 1.089, 6.469], [9.476, 1.431, 4.312], [3.337, 1.325, 0.809], [9.583, 2.339, 0.196], [6.909, 5.636, 7.505], [7.916, 4.613, 1.312], [4.932, 3.879, 6.041]]}}, "run_times": ["a learned potential's quench at 7 K/ps in LAMMPS, 4 melts to a run, 4 runs (399 to 401 atoms): 4,116 to 4,757 s each on 4 vCPUs (AMD EPYC).", "a learned potential's quench of 6 small cells in LAMMPS (82 atoms): 226 s on 4 vCPUs (AMD EPYC).", "r²SCAN relaxation, 6 runs (79 to 82 atoms): 27 to 59 s each on 16 vCPUs (AMD EPYC).", "r²SCAN single point, 6 runs (79 to 82 atoms): 5 to 7 s each on 16 vCPUs (AMD EPYC).", "HSE06 single point, 6 runs (79 to 82 atoms): 12 to 22 s each on 16 vCPUs (AMD EPYC)."]}